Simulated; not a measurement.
{"series": "Adsorption of compounds of Ru on hydroxylated monoclinic HfO₂(-111), with 2.3 terminal OH and 2.3 bridging OH per nm², beyond DFT", "what_changes": "the ligands", "about": "These values are gathered from the members' own records, and the series may have further members that aren't given here. A pair of members is compared in the methods that have both. The methods disagree on it if two put it in opposite orders, each by more than any stated margin, and it's otherwise too close to tell if one is within that margin. Signs are counted likewise. A percentage is null where the mean size is within the margin. Agreement between methods doesn't show that they're right.", "quantities": [{"quantity": "adsorption energy, in eV", "methods_and_checks": ["Plane-wave PAW DFT, with one adsorbate in a periodic slab's cell. A learned potential proposed the poses, r²SCAN+rVV10 relaxed the best, and the other functionals took its lowest structure, which they relaxed again on metals and left as it was elsewhere, so another form may be lower in them. Each value is for the lowest structure found in which the adsorbate stays whole, counted from the clean slab and the free adsorbate, and is negative for binding. A member that reacted in every start, or in effect in its lowest structure, is missing. Reactions weren't searched for and no barrier was calculated, so a member with no remark on a lower product may be only metastable too. Members can also differ in their cell, as each one's coverage shows, and unlike surfaces in their slab's thickness and in how fully they're ended. The methods beyond DFT are single points on r²SCAN+rVV10's structures. The RPA takes the whole slab and PBEsol's orbitals, and rSE adds renormalised single excitations. A CCSD(T)-corrected value is RPA+rSE's on the slab, or failing that r²SCAN+rVV10's, plus CCSD(T)'s difference from it on a capped cluster."], "members": [{"member": "RuO4", "note": "0.8 per nm²; O bonded to the surface's Hf at 2.14 Å; in r²SCAN+rVV10 its class is unchecked against measurements; in RPA+rSE its class is unchecked against measurements", "RPA+rSE": -1.67, "RPA": -1.21, "r²SCAN+rVV10": -1.52, "rev-vdW-DF2": -1.07, "RPBE-D3": -0.57, "HSE06-D3": -1.19, "ωB97M-V": -1.13}, {"member": "RuCp2", "note": "0.8 per nm²; C bonded to the surface's Hf at 2.86 Å; in r²SCAN+rVV10 its class is unchecked against measurements; in RPA+rSE its class is unchecked against measurements", "RPA+rSE": -0.78, "RPA": -0.62, "r²SCAN+rVV10": -0.82, "rev-vdW-DF2": -0.6, "RPBE-D3": -0.66, "HSE06-D3": -0.9, "ωB97M-V": -0.85}], "agreement": {"margin": 0.05, "all methods": {"on_each_member's_sign": {"agree": 2, "disagree": 0}, "on_each_pair's_order": {"agree": 0, "disagree": 1}}, "RPA against RPA+rSE": {"on_each_member's_sign": {"agree": 2, "disagree": 0}, "on_each_pair's_order": {"agree": 1, "disagree": 0}, "mean_difference": 0.31, "mean_absolute_difference_as_percent_of_the_mean_size": 25.3, "mean_absolute_difference_in_changes_between_members_as_percent_of_their_mean_size": 33.7}, "r²SCAN+rVV10 against RPA+rSE": {"on_each_member's_sign": {"agree": 2, "disagree": 0}, "on_each_pair's_order": {"agree": 1, "disagree": 0}, "mean_difference": 0.055, "mean_absolute_difference_as_percent_of_the_mean_size": 7.8, "mean_absolute_difference_in_changes_between_members_as_percent_of_their_mean_size": 21.3}, "rev-vdW-DF2 against RPA+rSE": {"on_each_member's_sign": {"agree": 2, "disagree": 0}, "on_each_pair's_order": {"agree": 1, "disagree": 0}, "mean_difference": 0.39, "mean_absolute_difference_as_percent_of_the_mean_size": 31.8, "mean_absolute_difference_in_changes_between_members_as_percent_of_their_mean_size": 47.2}, "RPBE-D3 against RPA+rSE": {"on_each_member's_sign": {"agree": 2, "disagree": 0}, "on_each_pair's_order": {"agree": 0, "disagree": 1}, "mean_difference": 0.61, "mean_absolute_difference_as_percent_of_the_mean_size": 49.8, "mean_absolute_difference_in_changes_between_members_as_percent_of_their_mean_size": 110.1}, "HSE06-D3 against RPA+rSE": {"on_each_member's_sign": {"agree": 2, "disagree": 0}, "on_each_pair's_order": {"agree": 1, "disagree": 0}, "mean_difference": 0.18, "mean_absolute_difference_as_percent_of_the_mean_size": 24.5, "mean_absolute_difference_in_changes_between_members_as_percent_of_their_mean_size": 67.4}, "ωB97M-V against RPA+rSE": {"on_each_member's_sign": {"agree": 2, "disagree": 0}, "on_each_pair's_order": {"agree": 1, "disagree": 0}, "mean_difference": 0.235, "mean_absolute_difference_as_percent_of_the_mean_size": 24.9, "mean_absolute_difference_in_changes_between_members_as_percent_of_their_mean_size": 68.5}}}]}